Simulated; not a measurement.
{"series": "Adsorption of pyridine on bixbyite In₂O₃(111)", "what_changes": "how the surface is ended", "about": "These values are gathered from the members' own records, and the series may have further members that aren't given here. A pair of members is compared in the methods that have both. The methods disagree on it if two put it in opposite orders, each by more than any stated margin, and it's otherwise too close to tell if one is within that margin. Signs are counted likewise. A percentage is null where the mean size is within the margin. Agreement between methods doesn't show that they're right.", "quantities": [{"quantity": "adsorption energy, in eV", "methods_and_checks": ["Plane-wave PAW DFT, with one adsorbate in a periodic slab's cell. A learned potential proposed the poses, r²SCAN+rVV10 relaxed the best, and the other functionals took its lowest structure, which they relaxed again on metals and left as it was elsewhere, so another form may be lower in them. Each value is for the lowest structure found in which the adsorbate stays whole, counted from the clean slab and the free adsorbate, and is negative for binding. A member that reacted in every start, or in effect in its lowest structure, is missing. Reactions weren't searched for and no barrier was calculated, so a member with no remark on a lower product may be only metastable too. Members can also differ in their cell, as each one's coverage shows, and unlike surfaces in their slab's thickness and in how fully they're ended."], "members": [{"member": "bare bixbyite In₂O₃(111)", "note": "0.6 per nm²; N bonded to the surface's In at 2.41 Å", "r²SCAN+rVV10": -1.4, "rev-vdW-DF2": -1.15, "RPBE-D3": -1.07, "HSE06-D3": -1.39, "ωB97M-V": -1.42}, {"member": "fluorinated bixbyite In₂O₃(111), with 3.4 bridging F per nm²", "note": "0.6 per nm²; N bonded to the surface's In at 2.42 Å; its class is unchecked against measurements", "r²SCAN+rVV10": -1.51, "rev-vdW-DF2": -1.26, "RPBE-D3": -1.17, "HSE06-D3": -1.49, "ωB97M-V": -1.53}, {"member": "fluorinated bixbyite In₂O₃(111), with 10.1 F per nm²", "note": "0.6 per nm²; N bonded to the surface's In at 2.27 Å; its class is unchecked against measurements", "r²SCAN+rVV10": -1.72, "rev-vdW-DF2": -1.53, "RPBE-D3": -1.37, "HSE06-D3": -1.7, "ωB97M-V": -1.75}, {"member": "hydroxylated bixbyite In₂O₃(111), with 3.4 bridging OH per nm²", "note": "0.6 per nm²; N bonded to the surface's In at 2.45 Å; its class is unchecked against measurements", "r²SCAN+rVV10": -1.18, "rev-vdW-DF2": -0.93, "RPBE-D3": -0.89, "HSE06-D3": -1.17, "ωB97M-V": -1.19}], "agreement": {"margin": 0.05, "all methods": {"on_each_member's_sign": {"agree": 4, "disagree": 0}, "on_each_pair's_order": {"agree": 6, "disagree": 0}}, "rev-vdW-DF2 against r²SCAN+rVV10": {"on_each_member's_sign": {"agree": 4, "disagree": 0}, "on_each_pair's_order": {"agree": 6, "disagree": 0}, "mean_difference": 0.235, "mean_absolute_difference_as_percent_of_the_mean_size": 16.2, "mean_absolute_difference_in_changes_between_members_as_percent_of_their_mean_size": 10.4}, "RPBE-D3 against r²SCAN+rVV10": {"on_each_member's_sign": {"agree": 4, "disagree": 0}, "on_each_pair's_order": {"agree": 6, "disagree": 0}, "mean_difference": 0.327, "mean_absolute_difference_as_percent_of_the_mean_size": 22.5, "mean_absolute_difference_in_changes_between_members_as_percent_of_their_mean_size": 11.0}, "HSE06-D3 against r²SCAN+rVV10": {"on_each_member's_sign": {"agree": 4, "disagree": 0}, "on_each_pair's_order": {"agree": 6, "disagree": 0}, "mean_difference": 0.015, "mean_absolute_difference_as_percent_of_the_mean_size": 1.0, "mean_absolute_difference_in_changes_between_members_as_percent_of_their_mean_size": 2.3}, "ωB97M-V against r²SCAN+rVV10": {"on_each_member's_sign": {"agree": 4, "disagree": 0}, "on_each_pair's_order": {"agree": 6, "disagree": 0}, "mean_difference": -0.02, "mean_absolute_difference_as_percent_of_the_mean_size": 1.4, "mean_absolute_difference_in_changes_between_members_as_percent_of_their_mean_size": 3.5}}}]}